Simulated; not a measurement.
{"reaction": "RhCl(CO)2 + SiH(CH3)3 → RhH(CO)2 + SiCl(CH3)3", "what": "Exchange of ligands in the gas: Cl on Rh changes places with H on the Si of SiH(CH3)3.", "about": "One reaction of two uncharged molecules in the gas. The first is a precursor for atomic layer or chemical vapour deposition, a fragment of one or the product of its earlier exchanges, and the other a co-reactant, etchant, by-product or radical that it may meet. Such reactions run where doses overlap, and are only analogues of those on a surface. The reaction was listed by rule, so the same pair may react faster in another way, and its molecules may never have been made. Each is taken as a monomer, though some, such as BH3 and many of Al's, dimerise. Formulas show which atoms are joined, and no multiple bonds.", "method": {"program": "PySCF 2.15.1, in Gaussian basis sets with density fitting. Elements beyond Kr have scalar-relativistic core potentials, and lighter ones no relativity.", "search": "The learned potential OrbMol-v2 searched each molecule's shapes, conformers and spins. It sought the path from random guesses with the bonds half made, and by drawing the free molecules together, and followed each saddle down on both sides. Isomers of one complex are taken to interconvert freely.", "structures": "The lowest few forms of each molecule and the lowest path's saddles were relaxed in ωB97X-D3(BJ), in def2-TZVP with def2-SVP on C and H. So were that path's intermediates, and the reactants' complex and the deepest one where the potential binds them by over 34 kJ/mol, in one whole spin. That functional also gave the harmonic vibrations (by finite differences), the dipoles, the Mayer bond orders and the Hirshfeld charges, whose free atoms are spherical, spin-restricted Hartree–Fock ones.", "energies": "Single points on those structures in def2-TZVPD, with no counterpoise correction. ωB97M-V is the main method, and each molecule has the spin that is lowest in it. Open shells are unrestricted, and so is a singlet saddle, pair's complex or molecule with a partly filled d shell, where ωB97X-D3(BJ) finds that lower. Those states were tested for stability only in that functional, from which the others start. The d⁰ molecules of Cr, Ru and Os were tested too, unless a doubt says otherwise, but are taken as open shells only where all four functionals prefer that by 8 kJ/mol or more, since exact exchange favours it. Other singlet molecules are restricted and untested. r²SCAN has no exact exchange, and usually puts barriers too low. Spin–orbit coupling is left out, but for the levels of free O, OH and halogen atoms, which are from separate first-order PBE0 runs in our DFT code.", "CCSD(T)": "On restricted Hartree–Fock orbitals with a frozen core, in def2-TZVPP, plus MP2's change on going to def2-QZVPP. It isn't extrapolated to a complete basis. Transition metals' outer s and p shells, and the d shells of Ga to Br and In to I, are correlated in these valence bases with no counterpoise correction, which overbinds their saddles and complexes (by up to 26 kJ/mol, or 39%, in a few tests in MP2).", "thermal_terms": "Ideal gases at 1 bar, of rigid rotors with unscaled harmonic vibrations, each in one conformer. The entropy of modes under about 100 cm⁻¹ is damped by Grimme's formula. All the methods share these terms.", "rates": "Transition-state theory from the free reactants over each saddle, with Eckart's tunnelling. That is in series with their meeting, as hard spheres 5 Å across, and with the products' parting, by detailed balance with such a meeting (or for a single product, with its falling apart at kT/h). They're forward rates, in the limit of high pressure, with any complex in a steady state. An error of 10 kJ/mol changes one eightfold at 300 °C. The shared entropies' error can be tenfold too, and isn't in the spread."}, "known_errors": ["Against measurements on small molecules, ωB97M-V missed three of our five marks. Its reaction enthalpies are off by 7 kJ/mol on average (8%) in 27 cases with no transition metal, which passed, and by 20 (24%) in 14 with one, which missed. Its 16 rates of abstraction are off threefold on average, which passed. Its 12 other rates are off twentyfold, and their changes between like cases by 106%, which missed. The worst are its only two of transition metals: Ti(NMe2)4 with NH3 is ten million times too slow, for no known reason, and Fe(CO)4 with H2, which changes spin, 20,000 times too fast. Its 20 activation energies are off by 7 kJ/mol (42%), which missed. In that order CCSD(T), which lacks that Ti case, is off by 6%, 16%, elevenfold, eightfold and 21%. Four more cases have no calculated rate. Nearly all the rates are of silanes and germanes, and none is of Mo, W, Ru, Rh or Ir, nor of an exchange between centres, a silylation, an addition to an oxo or a transfer of O.", "In 47 random cases with a rate, most of them small, a separate search from other random starts gave one over ten times higher in 1 (2%), by 300,000 times, and over ten times lower in 2.", "DFT refines only the potential's lowest saddle for a stage, unless that fails. "], "molecules": {"RhCl(CO)2": {"spin": "singlet", "reacting_bonds": ["Rh–Cl 2.24 Å, order 0.84"], "charges_e": ["Rh +0.27"], "dipole_D": 3.4, "symmetry_number": 1}, "SiH(CH3)3": {"spin": "singlet", "reacting_bonds": ["Si–H 1.49 Å, order 0.94"], "charges_e": ["Si +0.36"], "dipole_D": 0.64, "symmetry_number": 3}, "RhH(CO)2": {"spin": "singlet", "reacting_bonds": ["Rh–H 1.52 Å, order 0.92"], "charges_e": ["Rh +0.08"], "dipole_D": 1.56, "symmetry_number": 1}, "SiCl(CH3)3": {"spin": "singlet", "reacting_bonds": ["Si–Cl 2.08 Å, order 1.09"], "charges_e": ["Si +0.39"], "dipole_D": 2.32, "symmetry_number": 3}}, "reaction_enthalpy_at_298_K_kJ_mol": {"ωB97M-V": -35.4, "PW6B95-D3(BJ)": -29.8, "PBE0-D3(BJ)": -28.9, "r²SCAN-D4": -20.2, "CCSD(T)": -28.3, "range": "15.2 kJ/mol, 53% of their mean size", "signs": "agree"}, "of_which_zero_point_kJ_mol": -4.0, "reaction_entropy_at_298_K_J_mol_K": 7.3, "ωB97M-V_reaction_free_energy_at_1_bar_kJ_mol": {"100 °C": -38.3, "200 °C": -39.3, "300 °C": -40.5, "400 °C": -41.7}, "paths": [{"whole_spin": "singlet", "tries": 176, "path": "The lowest found. A lower one may exist.", "stages": [{"saddle_between": "the reactants' complex and an intermediate that of the reacting bonds has only the old Rh–Cl and the new Rh–H, by descents on the potential, whose saddle is like this one", "imaginary_mode_cm-1": "42i", "enthalpy_over_the_free_reactants_at_298_K_kJ_mol": {"ωB97M-V": -98.8, "PW6B95-D3(BJ)": -89.7, "PBE0-D3(BJ)": -95.3, "r²SCAN-D4": -98.9, "range": "9.2 kJ/mol, 10% of their mean size", "signs": "agree"}, "of_which_zero_point_kJ_mol": 3.6, "entropy_at_298_K_J_mol_K": -183.6, "parting": ["Rh–Cl 2.31 Å, order 0.81", "Si–H 2.06 Å, order 0.20"], "forming": ["Rh–H 1.58 Å, order 0.73", "Si–Cl 3.23 Å, order 0.03"], "other_bonds_between_the_two": ["Rh–Si 2.36 Å, order 0.76"], "charge_on_the_first_reactants_atoms_e": -0.02, "structure_Å": "Rh 0.00 0.00 0.00; C 0.67 0.14 -1.74; O 1.10 0.22 -2.79; C -1.13 1.67 -0.01; O -1.86 2.54 0.00; Cl -0.67 -0.31 2.19; C -0.92 -3.43 0.63; H -1.05 -3.11 1.68; H 0.08 -3.87 0.53; H -1.66 -4.20 0.40; Si -1.15 -1.99 -0.53; H 0.72 -1.41 0.07; C -2.92 -1.38 -0.47; H -3.10 -0.56 -1.17; H -3.18 -1.05 0.55; H -3.60 -2.21 -0.74; C -0.75 -2.56 -2.27; H -0.99 -1.80 -3.03; H 0.31 -2.84 -2.38; H -1.36 -3.45 -2.49"}, {"saddle_between": "an intermediate that of the reacting bonds has only the old Rh–Cl and the new Rh–H and the products' complex, by descents on the potential, whose saddle is like this one", "imaginary_mode_cm-1": "99i", "enthalpy_over_the_free_reactants_at_298_K_kJ_mol": {"ωB97M-V": -57.7, "PW6B95-D3(BJ)": -52.9, "PBE0-D3(BJ)": -54.7, "r²SCAN-D4": -54.4, "range": "4.8 kJ/mol, 9% of their mean size", "signs": "agree"}, "of_which_zero_point_kJ_mol": 1.4, "entropy_at_298_K_J_mol_K": -180.0, "parting": ["Rh–Cl 2.41 Å, order 0.52", "Si–H 3.70 Å, order 0.00"], "forming": ["Rh–H 1.57 Å, order 0.89", "Si–Cl 2.28 Å, order 0.66"], "other_bonds_between_the_two": ["Rh–Si 2.61 Å, order 0.44"], "charge_on_the_first_reactants_atoms_e": 0.0, "structure_Å": "Rh 0.00 0.00 0.00; C 0.43 -0.29 -1.84; O 0.63 -0.41 -2.96; C -0.74 0.67 1.65; O -1.23 1.11 2.58; Cl 1.48 -1.63 0.97; C -0.55 -3.59 2.00; H -0.64 -2.97 2.91; H -1.41 -4.27 1.98; H 0.37 -4.18 2.08; Si -0.56 -2.51 0.48; H -1.05 0.98 -0.63; C -0.16 -3.49 -1.06; H 0.90 -3.76 -1.11; H -0.76 -4.41 -1.04; H -0.43 -2.95 -1.98; C -2.36 -1.93 0.36; H -2.69 -1.39 1.26; H -2.57 -1.31 -0.52; H -2.95 -2.86 0.30"}], "lowest_complexes_found": [{"what": "the reactants' complex", "enthalpy_over_the_free_reactants_at_298_K_kJ_mol": {"ωB97M-V": -99.8, "PW6B95-D3(BJ)": -95.0, "PBE0-D3(BJ)": -99.2, "r²SCAN-D4": -97.0, "range": "4.8 kJ/mol, 5% of their mean size", "signs": "agree"}, "entropy_at_298_K_J_mol_K": -163.5, "parting": ["Rh–Cl 2.32 Å, order 0.74", "Si–H 1.61 Å, order 0.51"], "forming": ["Rh–H 1.69 Å, order 0.41", "Si–Cl 3.38 Å, order 0.04"], "other_bonds_between_the_two": ["Rh–Si 2.66 Å, order 0.34"], "charge_on_the_first_reactants_atoms_e": -0.12}, {"what": "an intermediate that of the reacting bonds has only the old Rh–Cl and the new Rh–H", "enthalpy_over_the_free_reactants_at_298_K_kJ_mol": {"ωB97M-V": -100.0, "PW6B95-D3(BJ)": -86.4, "PBE0-D3(BJ)": -93.4, "r²SCAN-D4": -94.4, "range": "13.6 kJ/mol, 15% of their mean size", "signs": "agree"}, "entropy_at_298_K_J_mol_K": -168.1, "parting": ["Rh–Cl 2.34 Å, order 0.91", "Si–H 2.10 Å, order 0.16"], "forming": ["Rh–H 1.57 Å, order 0.77", "Si–Cl 4.29 Å, order 0.02"], "other_bonds_between_the_two": ["Rh–Si 2.33 Å, order 0.90"], "charge_on_the_first_reactants_atoms_e": 0.0}]}], "rates": {"°C": [100, 200, 300, 400], "log10_rate_constant_cm3_per_molecule_and_s": {"ωB97M-V": [-9.5, -9.8, -10.5, -11.1], "PW6B95-D3(BJ)": [-9.6, -10.1, -10.9, -11.5], "PBE0-D3(BJ)": [-9.5, -9.9, -10.7, -11.4], "r²SCAN-D4": [-9.5, -10.0, -10.8, -11.4], "range": [0.1, 0.3, 0.4, 0.4]}, "ωB97M-V_log10_chance_per_collision": [0.0, -0.3, -1.1, -1.7], "ωB97M-V_limited_at_300_°C_by": "a saddle", "ωB97M-V_tunnelling_factor_at_the_highest_saddle": [1.0, 1.0, 1.0, 1.0]}, "doubts": ["Some of these results are doubtful; see the notes after them."], "notes_on_the_results": {"doubts": ["Its highest saddle lies below the free reactants in electronic energy, where transition-state theory overstates the rate. No barrier was sought on the way into the complex before it."]}, "run_times": ["search over shapes, conformers and spins, with the learned potential OrbMol-v2, 4 runs (6 to 14 atoms): 17 to 29 s each on 4 vCPUs (AMD EPYC, Intel Xeon).", "ωB97X-D3(BJ) relaxations and vibrations, and single points in four functionals, in PySCF, 2 runs (6 atoms): 927 to 1,873 s each on 16 vCPUs (AMD EPYC).", "ωB97X-D3(BJ) relaxations and vibrations, and single points in four functionals, in PySCF (14 atoms): 213 s on 4 vCPUs (AMD EPYC).", "ωB97X-D3(BJ) relaxations and vibrations, and single points in four functionals, in PySCF (14 atoms): 279 s on 8 vCPUs (Intel Xeon).", "search for a reaction's path, with the learned potential OrbMol-v2, 2 runs (20 atoms): 848 to 1,264 s each on 16 vCPUs (AMD EPYC).", "ωB97X-D3(BJ) saddle search and vibrations, and single points in four functionals, in PySCF, 2 runs (20 atoms): 1,194 to 1,236 s each on 16 vCPUs (AMD EPYC).", "ωB97X-D3(BJ) relaxation of a complex, its vibrations, and single points in four functionals, in PySCF, 2 runs (20 atoms): 1,361 to 1,505 s each on 16 vCPUs (AMD EPYC).", "CCSD(T) in a triple-zeta basis, and MP2 in that and a quadruple-zeta one, in PySCF, 3 runs (6 to 14 atoms): 525 to 564 s each on 8 vCPUs (AMD EPYC, Intel Xeon).", "CCSD(T) in a triple-zeta basis, and MP2 in that and a quadruple-zeta one, in PySCF (14 atoms): 504 s on 16 vCPUs (AMD EPYC)."]}